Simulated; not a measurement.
{"material": "P6₃/mmc Sr(10-11) on Pnnm FeSe₂(101)", "family": "metals on semiconductors and insulators", "design": {"substrate": "FeSe2", "film": "Sr", "fit": 1}, "method": "One abrupt interface between two stoichiometric slabs in vacuum, at 0 K, with the film strained to the substrate. Indices are on the axes of each space group's standard setting. Each crystal was relaxed beforehand in r²SCAN+rVV10 in VASP. The learned potential PET-MAD ranked its faces and endings, and with D3 chose the arrangement, and but for magnetic metals and some other magnets set the film's thinning and inner displacements and each slab's far face, which DFT holds as they are. r²SCAN+rVV10 in our DFT code (PAW, 480 eV, dipole correction) relaxed up to 6 Å on each side of the interface, and the same atoms of each slab alone, for up to three pairs of endings. The values are those of the pair with the highest work of separation less the cost of its two cuts, which is the potential's. Band edges are those of the unstrained bulk crystals in HSE06, plus any spin–orbit shift, lined up by the atoms' potentials in each slab's middle, and followed to the interface along any field there. The spin–orbit shifts of FeSe₂ are from r²SCAN in VASP.", "check_against_measurements": {"summary": "The barriers were compared with published measurements on 249 pairs, whatever face was measured and with a pair's two barriers related by its measured gap, and were 0.45 eV off for electrons and 0.53 for holes (root mean square), with the largest misses on wide gaps. Their differences between two substrates under one metal beat predicting none, though for electrons only narrowly without the gaps of over 5 eV, but those between two metals on one substrate didn't: they were 0.44 eV off against 0.38, though 70% of those measured at 0.2 eV or more had the right sign. The works were compared with those of 62 pairs, mostly from liquid drops on ceramics or glass and then raised by 28% (the median by which the solid metals' calculated surface energies exceed their liquids' measured surface tensions), and were 0.76 J/m² too high on average, most of all on nitrides, SiC and diamond, and their differences were worse than predicting none (1.04 against 0.54 J/m²). The dipole is unchecked. Where two metals' barriers were calculated to differ by 0.65 eV or more, the measured difference was typically a third of that, so a ranking of metals is the calculation's, and may not hold in real contacts. The 25 electron barriers that were calculated at 0.6 eV or less, with 1.5 eV or more for holes, were 0.5 eV too low on average. About a fifth of the library was added after this comparison: most of its magnets, ordered alloys and semimetals, every crystal of over 24 atoms, and those with Pr, Nd or a noble gas. Eleven electron barriers with those metals, seven of them Cr's, were then 0.77 eV off, or 0.43 without Cr on BN, which was 2.2 eV too low. Three more were stopped unfinished.", "properties": {"electron barrier": {"bar": "missed, with an error in a change of substrate of 0.63 eV, against a bar of 0.40 and 1.31 for predicting no change", "least_change_taken_as_resolved": "0.65 eV"}, "hole barrier": {"bar": "missed, with an error in a change of substrate of 0.80 eV, against a bar of 0.40 and 1.71 for predicting no change", "least_change_taken_as_resolved": "0.8 eV"}}, "failed": {"a barrier's change between two metals on one substrate": "an error of 0.44 eV, against a bar of 0.40 and 0.38 for predicting no change", "work of separation": "an error in a change of 1.04 J/m², against a bar of 0.45 and 0.54 for predicting no change"}}, "known_limit": "Against measurements of liquid metals on crystals with a gap, this method's works of separation did worse than predicting no change. They are those of ideal, clean faces, and can be many times the measured ones, above all on diamond, SiC and nitrides.", "warnings": ["Nothing tests how far the two crystals would react in time, or whether this interface could be grown. Other faces, endings or oxygen contents can give very different values."], "caution": "Some of these results are doubtful; see the notes after them.", "substrate": {"formula": "FeSe2", "space_group": "Pnnm", "lattice_lengths_A": [4.77, 5.745, 3.572], "face": "(101)", "cells_in_the_ending": 1, "outer_planes_before_relaxing": "Se₂, Fe₂ at 0.6 Å, Se₂ at 1.2 Å, Se₂ at 2.9 Å", "on_the_relaxed_bare_face": "each element's outermost atom lies at a depth of 0.0 Å for Se and 0.7 Å for Fe", "hse06_gap_eV": 1.55, "r2scan_rvv10_gap_without_spin_orbit_coupling_eV": 0.79, "spin_orbit_coupling_included": true, "bare_ionisation_energy_eV": 5.47, "bare_electron_affinity_eV": 3.92}, "film": {"formula": "Sr", "space_group": "P6_3/mmc", "lattice_lengths_A": [4.275, 4.275, 7.102], "face": "(10-11)", "cells_in_the_ending": 1, "outer_planes_before_relaxing": "Sr, Sr at 0.5 Å", "note": "The lattice lengths are the unstrained crystal's, and the bare levels the strained film's.", "bare_work_function_eV": 2.57}, "fit": "3 cells of Sr(10-11) on 3 of FeSe₂(101), with [11-2-3] along [1-1-1], in 102.7 Å² and 168 atoms; the film is strained by +1.6% and −1.6% in the plane and +0.0% along its normal", "values": {"electron_barrier_eV": 0.8, "hole_barrier_eV": 0.75, "work_of_separation_J_per_m2": 3.62, "shortest_distance_across_A": 2.84, "interface_dipole_eV": -2.15}, "standard_errors": {}, "definitions": {"electron_barrier_eV": "The substrate's conduction edge less the Fermi level.", "hole_barrier_eV": "The Fermi level less the substrate's valence edge.", "work_of_separation_J_per_m2": "The energy to part the interface into two relaxed slabs, with the film still strained.", "shortest_distance_across_A": "The shortest distance between an atom of the substrate and one of the film.", "interface_dipole_eV": "How far joining raises the film's levels against the substrate's, from where a common vacuum level puts them."}, "search": ["the learned potential PET-MAD, with D3's dispersion, relaxed 32 placings, and has a work of separation of 1.65 J/m² for this one", "FeSe₂ ends, before relaxing and in one cell of its face, in Se₂, Fe₂ at 0.6 Å, Se₂ at 1.2 Å, Se₂ at 2.9 Å", "Sr ends, before relaxing and in one cell of its face, in Sr, Sr at 0.5 Å"], "other_endings": [], "bonding": "shortest distance across 2.84 Å (Sr–Se, the film's atom first); contacts within 1.17 times their covalent radii and 0.7 Å of both atoms' shortest: Sr–Se 44.8 per nm² at 2.84–3.67 Å, Sr–Fe 9.7 per nm² at 3.04–3.67 Å", "structure": {"cell_A": [[5.745, 5.959, 0.0], [-11.49, 5.959, 0.0], [0.0, 0.0, 48.0]], "symbols": "Se Se Fe Fe Se Se Se Se Fe Fe Se Se Se Se Fe Fe Se Se Se Se Fe Fe Se Se Se Se Fe Fe Se Se Se Se Fe Fe Se Se Se Se Fe Fe Se Se Se Se Fe Fe Se Se Se Se Fe Fe Se Se Se Se Fe Fe Se Se Se Se Fe Fe Se Se Se Se Fe Fe Se Se Se Se Fe Fe Se Se Se Se Fe Fe Se Se Se Se Fe Fe Se Se Se Se Fe Fe Se Se Se Se Fe Fe Se Se Se Se Fe Fe Se Se Se Se Fe Fe Se Se Se Se Fe Fe Se Se Se Se Fe Fe Se Se Se Se Fe Fe Se Se Se Se Fe Fe Se Se Se Se Fe Fe Se Se Sr Sr Sr Sr Sr Sr Sr Sr Sr Sr Sr Sr Sr Sr Sr Sr Sr Sr Sr Sr Sr Sr Sr Sr", "substrate_atoms": 144, "positions_from_the_learned_potential_A": [[-3.64, 8.09, 7.31], [-4.99, 11.07, 7.3], [-5.67, 8.95, 8.03], [-2.95, 5.97, 8.03], [-2.11, 9.73, 8.4], [-0.77, 6.75, 8.4], [-3.63, 6.05, 10.15], [-4.99, 9.03, 10.15], [-5.74, 6.89, 10.71], [-2.88, 9.87, 10.71], [-2.12, 7.7, 11.33], [-6.5, 4.72, 11.33], [-3.62, 9.89, 12.96], [-4.99, 6.91, 12.96], [-5.74, 10.7, 13.57], [-2.87, 7.72, 13.57], [-7.87, 5.56, 14.18], [-0.75, 8.54, 14.18], [-3.62, 7.75, 15.82], [-4.99, 10.73, 15.82], [-5.74, 8.56, 16.43], [-8.62, 5.58, 16.43], [-2.12, 9.38, 17.04], [-0.75, 6.4, 17.04], [-9.37, 5.61, 18.68], [-4.99, 8.59, 18.68], [-5.74, 6.42, 19.29], [-2.87, 9.4, 19.29], [-2.12, 7.24, 19.9], [-6.5, 4.26, 19.9], [-3.62, 9.43, 21.54], [-4.99, 6.45, 21.54], [-5.74, 10.24, 22.15], [-2.87, 7.26, 22.15], [-7.87, 5.1, 22.76], [-0.75, 8.08, 22.76], [-3.62, 7.3, 24.4], [-5.0, 10.27, 24.41], [-5.74, 8.1, 25.03], [-8.62, 5.12, 25.03], [-2.09, 8.93, 25.62], [-6.52, 5.94, 25.62], [-9.44, 5.12, 27.29], [-4.9, 8.1, 27.31], [-5.77, 5.96, 27.81], [-2.81, 8.94, 27.81], [-2.05, 6.91, 28.6], [-6.46, 3.92, 28.77], [-9.38, 8.09, 7.31], [0.75, 5.12, 7.3], [0.08, 2.99, 8.03], [-8.7, 5.97, 8.03], [3.63, 3.77, 8.4], [-6.51, 6.75, 8.4], [-9.38, 6.05, 10.15], [0.76, 3.07, 10.15], [0.0, 0.93, 10.71], [2.87, 3.91, 10.71], [-7.86, 7.7, 11.33], [-6.5, 10.68, 11.33], [2.12, 3.93, 12.96], [0.75, 0.95, 12.96], [-0.0, 4.74, 13.57], [-8.62, 7.72, 13.57], [3.62, 5.56, 14.18], [-6.5, 8.54, 14.18], [-9.37, 7.75, 15.82], [0.75, 4.77, 15.82], [-0.0, 2.6, 16.43], [2.87, 5.58, 16.43], [-7.87, 9.38, 17.04], [-6.5, 6.4, 17.04], [2.12, 5.61, 18.68], [0.75, 2.63, 18.68], [-0.0, 0.46, 19.29], [2.87, 3.44, 19.29], [-7.87, 7.24, 19.9], [-6.5, 10.22, 19.9], [2.12, 3.47, 21.54], [-10.74, 6.45, 21.54], [0.0, 4.28, 22.15], [-8.62, 7.26, 22.15], [3.62, 5.1, 22.76], [-6.5, 8.08, 22.76], [-9.36, 7.28, 24.39], [0.76, 4.31, 24.39], [0.01, 2.14, 25.01], [2.88, 5.12, 25.02], [-7.84, 8.93, 25.58], [4.98, 5.94, 25.63], [2.06, 5.15, 27.31], [0.81, 2.15, 27.24], [-0.04, 0.03, 27.86], [-8.57, 8.97, 27.74], [-7.88, 6.88, 28.51], [-6.54, 9.87, 28.59], [-3.64, 2.13, 7.31], [-4.99, 5.12, 7.3], [-5.67, 2.99, 8.03], [2.79, 5.97, 8.03], [-2.11, 3.77, 8.4], [-0.77, 0.79, 8.4], [2.11, 6.05, 10.15], [-4.99, 3.07, 10.15], [0.0, 6.89, 10.71], [-2.88, 3.91, 10.71], [-2.12, 1.74, 11.33], [-0.76, 4.72, 11.33], [-3.62, 3.93, 12.96], [0.75, 6.91, 12.96], [-5.74, 4.74, 13.57], [-2.87, 1.76, 13.57], [-2.12, 5.56, 14.18], [-0.75, 2.58, 14.18], [2.12, 7.75, 15.82], [-4.99, 4.77, 15.82], [-0.0, 8.56, 16.43], [-2.87, 5.58, 16.43], [-2.12, 3.42, 17.04], [-0.75, 0.44, 17.04], [-3.62, 5.61, 18.68], [-4.99, 2.63, 18.68], [-0.0, 6.42, 19.29], [-2.87, 3.44, 19.29], [-2.12, 1.28, 19.9], [-0.75, 4.26, 19.9], [-3.62, 3.47, 21.54], [0.75, 6.45, 21.54], [-5.74, 4.28, 22.15], [2.87, 7.26, 22.15], [-2.12, 5.1, 22.76], [-0.75, 2.12, 22.76], [2.12, 7.28, 24.38], [-5.0, 4.31, 24.39], [0.0, 8.11, 25.01], [-2.88, 5.13, 25.0], [-2.1, 2.96, 25.57], [-0.78, 5.95, 25.57], [-3.71, 5.12, 27.23], [0.83, 8.09, 27.22], [-0.06, 5.95, 27.73], [-2.85, 2.98, 27.73], [3.62, 6.91, 28.59], [-0.83, 3.91, 28.49], [-3.99, 4.02, 40.7], [1.95, 5.72, 40.21], [-1.22, 4.55, 37.5], [0.88, 8.26, 36.97], [-2.36, 7.13, 33.87], [-2.02, 2.75, 33.7], [0.64, 7.4, 30.23], [-3.25, 4.75, 30.23], [-7.82, 6.01, 40.7], [-1.88, 7.71, 40.21], [-5.05, 6.54, 37.5], [-2.95, 10.24, 36.97], [-6.06, 9.08, 34.31], [-5.86, 4.72, 33.66], [-3.22, 10.59, 30.38], [-5.76, 7.6, 30.47], [-0.16, 2.04, 40.7], [-5.71, 9.69, 40.21], [-8.88, 8.52, 37.5], [4.71, 6.27, 36.97], [1.49, 5.09, 34.18], [-9.63, 6.78, 33.83], [4.33, 5.49, 31.11], [1.22, 2.64, 30.22]], "relaxed_positions_A": [[-3.64, 8.09, 7.31], [-4.99, 11.07, 7.3], [-5.67, 8.95, 8.03], [-2.95, 5.97, 8.03], [-2.11, 9.73, 8.4], [-0.77, 6.75, 8.4], [-3.63, 6.05, 10.15], [-4.99, 9.03, 10.15], [-5.74, 6.89, 10.71], [-2.88, 9.87, 10.71], [-2.12, 7.7, 11.33], [-6.5, 4.72, 11.33], [-3.62, 9.89, 12.96], [-4.99, 6.91, 12.96], [-5.74, 10.7, 13.57], [-2.87, 7.72, 13.57], [-7.87, 5.56, 14.18], [-0.75, 8.54, 14.18], [-3.62, 7.75, 15.82], [-4.99, 10.73, 15.82], [-5.74, 8.56, 16.43], [-8.62, 5.58, 16.43], [-2.12, 9.38, 17.04], [-0.75, 6.4, 17.04], [-9.37, 5.61, 18.68], [-4.99, 8.59, 18.68], [-5.74, 6.42, 19.29], [-2.87, 9.4, 19.29], [-2.12, 7.24, 19.9], [-6.5, 4.26, 19.9], [-3.62, 9.43, 21.54], [-4.99, 6.45, 21.54], [-5.74, 10.24, 22.15], [-2.87, 7.26, 22.15], [-7.87, 5.1, 22.76], [-0.75, 8.08, 22.76], [-3.66, 7.24, 24.37], [-4.99, 10.26, 24.43], [-5.73, 8.09, 25.03], [-8.61, 5.1, 25.04], [-2.12, 8.88, 25.48], [-6.46, 5.94, 25.73], [-9.39, 5.61, 27.29], [-4.98, 8.21, 27.4], [-5.6, 5.8, 27.9], [-2.92, 9.5, 27.42], [-3.02, 10.54, 32.51], [-5.43, 6.54, 30.36], [-9.38, 8.09, 7.31], [0.75, 5.12, 7.3], [0.08, 2.99, 8.03], [-8.7, 5.97, 8.03], [3.63, 3.77, 8.4], [-6.51, 6.75, 8.4], [-9.38, 6.05, 10.15], [0.76, 3.07, 10.15], [0.0, 0.93, 10.71], [2.87, 3.91, 10.71], [-7.86, 7.7, 11.33], [-6.5, 10.68, 11.33], [2.12, 3.93, 12.96], [0.75, 0.95, 12.96], [0.0, 4.74, 13.57], [-8.62, 7.72, 13.57], [3.62, 5.56, 14.18], [-6.5, 8.54, 14.18], [-9.37, 7.75, 15.82], [0.75, 4.77, 15.82], [0.0, 2.6, 16.43], [2.87, 5.58, 16.43], [-7.87, 9.38, 17.04], [-6.5, 6.4, 17.04], [2.12, 5.61, 18.68], [0.75, 2.63, 18.68], [0.0, 0.46, 19.29], [2.87, 3.44, 19.29], [-7.87, 7.24, 19.9], [-6.5, 10.22, 19.9], [2.12, 3.47, 21.54], [-10.74, 6.45, 21.54], [0.0, 4.28, 22.15], [-8.62, 7.26, 22.15], [3.62, 5.1, 22.76], [-6.5, 8.08, 22.76], [-9.38, 7.28, 24.42], [0.75, 4.34, 24.35], [-0.01, 2.16, 25.1], [2.88, 5.11, 24.93], [-7.83, 8.98, 25.61], [4.92, 5.98, 25.78], [1.9, 6.34, 28.08], [0.73, 3.09, 27.17], [0.27, 0.91, 27.58], [-8.88, 10.31, 27.18], [-8.06, 9.88, 31.48], [-4.88, 13.05, 30.03], [-3.64, 2.13, 7.31], [-4.99, 5.12, 7.3], [-5.67, 2.99, 8.03], [2.79, 5.97, 8.03], [-2.11, 3.77, 8.4], [-0.77, 0.79, 8.4], [2.11, 6.05, 10.15], [-4.99, 3.07, 10.15], [0.0, 6.89, 10.71], [-2.88, 3.91, 10.71], [-2.12, 1.74, 11.33], [-0.76, 4.72, 11.33], [-3.62, 3.93, 12.96], [0.75, 6.91, 12.96], [-5.74, 4.74, 13.57], [-2.87, 1.76, 13.57], [-2.12, 5.56, 14.18], [-0.75, 2.58, 14.18], [2.12, 7.75, 15.82], [-4.99, 4.77, 15.82], [0.0, 8.56, 16.43], [-2.87, 5.58, 16.43], [-2.12, 3.42, 17.04], [-0.75, 0.44, 17.04], [-3.62, 5.61, 18.68], [-4.99, 2.63, 18.68], [0.0, 6.42, 19.29], [-2.87, 3.44, 19.29], [-2.12, 1.28, 19.9], [-0.75, 4.26, 19.9], [-3.62, 3.47, 21.54], [0.75, 6.45, 21.54], [-5.74, 4.28, 22.15], [2.87, 7.26, 22.15], [-2.12, 5.1, 22.76], [-0.75, 2.12, 22.76], [2.12, 7.26, 24.39], [-4.99, 4.29, 24.4], [0.02, 8.07, 25.03], [-2.87, 5.1, 24.95], [-2.18, 2.95, 25.6], [-0.77, 5.96, 25.67], [-3.54, 5.07, 27.22], [-0.76, 9.44, 28.2], [0.68, 8.04, 27.08], [-3.17, 2.86, 27.7], [3.25, 9.55, 30.08], [-0.48, 6.55, 31.69], [-3.8, 5.04, 40.21], [2.13, 6.74, 39.72], [-1.04, 5.57, 37.02], [1.06, 9.28, 36.48], [-2.09, 8.04, 33.85], [-2.0, 4.01, 33.1], [0.39, 9.45, 30.8], [-2.5, 6.87, 29.2], [-7.63, 7.03, 40.21], [-1.7, 8.73, 39.72], [-4.87, 7.56, 37.02], [-2.77, 11.26, 36.48], [-5.95, 10.1, 33.76], [-6.04, 6.06, 33.31], [-2.13, 13.81, 28.66], [-4.78, 10.02, 29.84], [0.03, 3.06, 40.21], [-5.53, 10.71, 39.72], [-8.7, 9.54, 37.02], [4.89, 7.29, 36.48], [1.76, 5.95, 33.71], [-9.66, 7.58, 32.85], [3.77, 6.66, 30.24], [0.52, 4.21, 29.85]], "largest_force_eV_per_A": 0.066}, "notes_on_the_results": {"warnings": ["The joined cell has rearranged, moving an atom of Se in FeSe₂ by 5.6 Å and an atom of Sr in Sr by 3.9 Å, and another search could end elsewhere.", "The crystals have begun to react or mix, and the values include that. These atoms have lost at least half of their shortest bonds to their own crystal, and are bonded to the other: 6 Se of FeSe₂ (from Fe to Sr).", "The comparison with measurements had no search of the whole zone, and took every spin–orbit shift from r²SCAN, so it doesn't test how the edges of FeSe₂ are found here."]}, "run_times": ["structure search with the learned potential PET-MAD and D3 (168 atoms): 380 s on 16 vCPUs (AMD EPYC).", "r²SCAN+rVV10 potentials and edges of a bulk crystal in our DFT code (6 atoms): 6 s on 16 vCPUs (AMD EPYC).", "HSE06 band edges of a bulk crystal in our DFT code (6 atoms): 12 s on 16 vCPUs (AMD EPYC).", "r²SCAN+rVV10 relaxation of a slab in our DFT code, 5 runs (24 to 168 atoms): 21 to 2,474 s each on 16 vCPUs (AMD EPYC).", "r²SCAN+rVV10 single point of a slab in our DFT code (168 atoms): 233 s on 60 vCPUs (Intel Xeon).", "r²SCAN+rVV10 single point of a slab in our DFT code, 2 runs (24 to 144 atoms): 18 to 260 s each on 16 vCPUs (AMD EPYC).", "HSE06 band edges of FeSe₂, at listed points and over the zone, in our DFT code (6 atoms): 11 s on 16 vCPUs (AMD EPYC)."]}